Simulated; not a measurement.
{"formula": "YSb5O12", "space_group": "R-3m", "property": "phonon spectrum", "method": {"name": "harmonic phonons by finite displacements in r²SCAN", "program": "The DFT code for the forces and phonopy 4.13 for the interpolation, with our own scripts for the force constants and sums", "known_error": "In our tests of r²SCAN on insulators without moments, the highest optical frequency at Γ, without any longitudinal shift, was typically 1.3% from the measured one (91 crystals) and the entropy at 298 K 1.2% (62), with nine in ten within about 6 and 4%, but one soft polar mode was 30% too low."}, "notes": ["The force constants are from frozen waves at 4 distinct wavevectors, on a superlattice that is at least 13 Å across.", "The LO–TO splitting is from Born charges and ε∞ found by perturbation theory with r²SCAN.", "The optical frequencies at Γ are without the shift of the longitudinal modes.", "The sums over the modes are given whether or not the crystal survives to each temperature, and leave out anharmonicity and thermal expansion.", "An instability between the calculated wavevectors could be missed, as could a weak one to a uniform strain.", "The Debye temperature is that of a Debye spectrum with the same mean frequency, and can lie far from the usual one, which rests on the sound waves.", "The dispersion's lines are in the reciprocal axes of the conventional cell, and run from Γ up to the wave that doubles the primitive cell. A point with * is interpolated, which is least sure for the lowest branches, and can make a real mode imaginary. At ζ = 0 the longitudinal modes have their shift for that direction.", "Wavevectors q are in the reciprocal axes of the conventional cell.", "The values leave out spin–orbit coupling.", "The remaining notes are on the crystal's structure and ground state.", "The gap in r²SCAN is typically 20 to 30% too narrow, by our tests."], "structure": {"cell": {"a": 7.274, "c": 15.963}, "sites": [["Y", "3a", 0, 0, 0], ["Sb", "6c", 0, 0, 0.3539], ["Sb", "9d", 0.5, 0, 0.5], ["O", "18h", 0.1236, 0.8764, 0.1305], ["O", "18h", 0.1323, 0.8677, 0.7131]], "relaxed_in": "r²SCAN", "starting_structure": "a guess, made by putting other elements into another crystal's structure, and relaxing or resizing it with learned potentials"}, "values": {"has_imaginary_modes": false, "highest_frequency_cm-1": 840, "optical_frequencies_at_gamma_cm-1": [37, 37, 116, 117, 128, 128, 131, 131, 166, 168, 168, 193, 203, 203, 215, 215, 220, 252, 252, 256, 303, 303, 307, 309, 309, 322, 368, 368, 372, 394, 394, 413, 413, 445, 467, 477, 477, 482, 507, 605, 605, 627, 653, 653, 719, 756, 756, 770, 772, 819, 819], "highest_longitudinal_frequency_at_gamma_cm-1": 828, "frequencies_at_zone_boundary_cm-1": {"q = (1/2, 0, 1/2)": [22, 55, 57, 80, 87, 90, 112, 122, 129, 140, 141, 160, 168, 182, 198, 204, 208, 213, 217, 235, 249, 256, 262, 289, 295, 297, 306, 316, 329, 339, 381, 385, 392, 416, 421, 441, 445, 459, 475, 487, 490, 497, 610, 639, 657, 666, 691, 693, 728, 753, 776, 821, 822, 824], "q = (0, 1/2, 1)": [53, 53, 58, 69, 83, 104, 125, 137, 138, 140, 152, 153, 161, 167, 184, 205, 207, 215, 223, 233, 250, 254, 274, 286, 297, 301, 302, 308, 324, 351, 382, 392, 399, 418, 420, 425, 440, 449, 473, 486, 494, 503, 606, 639, 668, 670, 695, 699, 714, 747, 753, 812, 826, 840], "q = (0, 0, 3/2)": [57, 58, 58, 69, 69, 92, 127, 127, 128, 128, 162, 162, 164, 174, 174, 195, 198, 217, 217, 232, 254, 265, 265, 279, 279, 305, 331, 332, 332, 349, 349, 385, 395, 395, 444, 444, 447, 447, 447, 487, 497, 549, 606, 606, 628, 651, 651, 719, 759, 759, 781, 811, 820, 820]}, "dispersion_cm-1": {"(ζ, 0, 0)": {"ζ = 0": [0, 0, 0, 37, 72, 116, 117, 128, 131, 131, 137, 166, 168, 180, 193, 203, 203, 215, 220, 233, 252, 256, 256, 303, 303, 307, 309, 318, 322, 368, 368, 372, 394, 413, 413, 445, 452, 467, 477, 482, 485, 507, 605, 605, 627, 653, 719, 735, 756, 770, 772, 794, 819, 819], "ζ = 3/4*": [50, 63, 64, 74, 84, 84, 116, 123, 130, 136, 146, 159, 167, 181, 189, 196, 201, 212, 222, 240, 247, 261, 262, 285, 290, 300, 318, 324, 326, 344, 367, 392, 392, 405, 428, 432, 447, 456, 463, 485, 496, 523, 608, 630, 634, 655, 683, 710, 729, 756, 776, 820, 821, 825], "ζ = 3/2": [53, 53, 58, 69, 83, 104, 125, 137, 138, 140, 152, 153, 161, 167, 184, 205, 207, 215, 223, 233, 250, 254, 274, 286, 297, 301, 302, 308, 324, 351, 382, 392, 399, 418, 420, 425, 440, 449, 473, 486, 494, 503, 606, 639, 668, 670, 695, 699, 714, 747, 753, 812, 826, 840]}, "(ζ, ζ, 0)": {"ζ = 0": [0, 0, 0, 37, 72, 116, 117, 128, 131, 131, 137, 166, 168, 180, 193, 203, 203, 215, 220, 233, 252, 256, 256, 303, 303, 307, 309, 318, 322, 368, 368, 372, 394, 413, 413, 445, 452, 467, 477, 482, 485, 507, 605, 605, 627, 653, 719, 735, 756, 770, 772, 794, 819, 819], "ζ = 1/3*": [45, 61, 71, 78, 91, 101, 114, 121, 128, 139, 150, 151, 160, 184, 190, 196, 203, 218, 226, 233, 250, 265, 268, 288, 289, 301, 303, 316, 317, 337, 389, 390, 396, 420, 425, 430, 436, 462, 468, 487, 491, 496, 614, 641, 664, 666, 688, 695, 735, 749, 749, 819, 826, 832], "ζ = 1/2": [53, 53, 58, 69, 83, 104, 125, 137, 138, 140, 152, 153, 161, 167, 184, 205, 207, 215, 223, 233, 250, 254, 274, 286, 297, 301, 302, 308, 324, 351, 382, 392, 399, 418, 420, 425, 440, 449, 473, 486, 494, 503, 606, 639, 668, 670, 695, 699, 714, 747, 753, 812, 826, 840]}, "(0, 0, ζ)": {"ζ = 0": [0, 0, 0, 37, 37, 116, 128, 128, 131, 131, 141, 166, 168, 168, 193, 203, 203, 215, 215, 252, 252, 256, 262, 303, 303, 307, 309, 309, 332, 368, 368, 376, 394, 394, 413, 413, 467, 474, 477, 477, 507, 529, 605, 605, 627, 653, 653, 719, 756, 756, 772, 819, 819, 828], "ζ = 3/4*": [34, 34, 58, 58, 67, 85, 126, 126, 131, 131, 151, 165, 165, 184, 190, 191, 191, 217, 217, 251, 252, 252, 255, 292, 292, 306, 322, 322, 331, 363, 363, 380, 390, 390, 426, 426, 454, 467, 467, 482, 502, 540, 607, 607, 627, 650, 650, 719, 757, 757, 775, 820, 820, 821], "ζ = 3/2": [57, 58, 58, 69, 69, 92, 127, 127, 128, 128, 162, 162, 164, 174, 174, 195, 198, 217, 217, 232, 254, 265, 265, 279, 279, 305, 331, 332, 332, 349, 349, 385, 395, 395, 444, 444, 447, 447, 447, 487, 497, 549, 606, 606, 628, 651, 651, 719, 759, 759, 781, 811, 820, 820]}}, "density_of_states": {"bin_width_cm-1": 50, "percent_of_modes": [2, 9, 9, 9, 9, 9, 8, 6, 7, 8, 1, 0, 5, 4, 4, 3, 6]}, "mean_frequency_cm-1": 365, "mean_frequency_by_element_cm-1": {"Y": 101, "Sb": 217, "O": 449}, "debye_temperature_of_the_mean_frequency_K": 701, "widest_gap_cm-1": 56, "branch_groups": [{"branches": 42, "range_cm-1": [0, 549], "kinetic_energy_percent": {"O": 58, "Sb": 35}}, {"branches": 9, "range_cm-1": [605, 781], "kinetic_energy_percent": {"O": 96}}, {"branches": 3, "range_cm-1": [794, 840], "kinetic_energy_percent": {"O": 96}}], "zero_point_energy_meV_per_atom": 68.0, "vibrational_free_energy_meV_per_atom": {"50 K": 68, "100 K": 66, "200 K": 56, "298 K": 38, "600 K": -51, "1000 K": -224}, "vibrational_entropy_J_per_K_mol_atoms": {"50 K": 1.8, "100 K": 5.7, "200 K": 13.7, "298 K": 20.5, "600 K": 35.3, "1000 K": 47.4}, "isochoric_heat_capacity_J_per_K_mol_atoms": {"50 K": 3.4, "100 K": 8.2, "200 K": 15.0, "298 K": 18.8, "600 K": 23.0, "1000 K": 24.2}, "isochoric_specific_heat_at_298_K_J_per_g_K": 0.381, "mean_on_site_force_constant_N_per_m": {"Y": 92, "Sb": 491, "O": 234}, "rms_displacement_along_one_axis_at_298_K_Å": {"Y": 0.147, "Sb": 0.068, "O": 0.092}, "rms_displacement_along_one_axis_at_0_K_Å": {"Y": 0.052, "Sb": 0.031, "O": 0.057}, "rms_displacement_by_axis_at_298_K_Å": {"Y": {"c": 0.08, "perpendicular to c": 0.171}, "Sb": {"c": 0.064, "perpendicular to c": 0.069}, "O": {"c": 0.087, "perpendicular to c": 0.094}}}, "ground_state": {"method": "r²SCAN", "program": "dft", "energy_above_hull_meV_per_atom": 39, "magnetic_order": "none"}, "notes_on_the_results": {"notes": ["The zone's boundary is listed only where a wave doubles the cell. The softest mode there has 88% of its kinetic energy on Y, and moves the atoms mostly perpendicular to c. Y moves furthest."]}, "run_times": {"this_property": ["r²SCAN single point, 17 runs (18 atoms, 4×4×4 k-mesh): 12 to 29 s each on 4 vCPUs (AMD EPYC), summing to 7.1 min.", "r²SCAN single point, 40 runs (36 atoms, 32 k-points): 17 to 25 s each on 16 vCPUs, summing to 13 min.", "r²SCAN DFPT permittivity and Born charges with their ground state (18 atoms, 50 k-points, further k-points of its own for the field's response): 12 s on 16 vCPUs (AMD EPYC).", "phonopy, phonon spectrum and thermal properties from given force constants (18 atoms): 5 s on 4 vCPUs (Intel Xeon).", "phonopy, phonon density of states from given force constants (18 atoms): 2 s on 4 vCPUs (Intel Xeon).", "phonopy, phonon dispersion from given force constants (18 atoms): 2 s on 4 vCPUs (Intel Xeon).", "Together these used 4.0 vCPU-hours."]}}